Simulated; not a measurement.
{"formula": "Nb5GaAs2", "space_group": "I4/mcm", "property": "orbital make-up of the electronic states", "method": {"name": "r²SCAN, with Löwdin's projections of the states", "program": "our DFT code", "known_error": "In our tests on 61 crystals, our DFT code and VASP agreed within 0.05 eV on a centre and 1 point on a share nine times in ten, but another choice of orbitals often changes a share by 10 to 60% of itself, and typically moves a centre by 0.1 eV, or by 0.3 for an early metal's d and 0.7 for a metal's p."}, "notes": ["Our DFT code projects the states on free atoms' orbitals, made orthogonal by Löwdin's method, and our own script averages over energy, so counts and shares are approximate.", "A shell's centre is the mean energy of the middle 80% of its filled states, over all its element's atoms, and its marks are the means around their 10% and 90% points. Its count includes its share of the bonds, so a formally empty shell has one too.", "Energies are from the Fermi level, and states are counted down to −17 eV. A shell may have gaps between its marks, so its centre is a mean and needn't be a level. Weight in a distant band can pull a mark far out, and the centre too.", "Densities of states are of both spins, and are converged to about 5%, except beside narrow peaks and in dips. Those at the Fermi level are averaged over about 0.1 eV, so beside a steep edge they take in its tail.", "The rest of the states lies in shells that aren't named, such as most elements' outer s, or in no orbital, as between the atoms. Most metals' empty p shells aren't projected on, so their neighbours' counts and shares take in part of that weight."], "values": {"filled_shells": {"Nb 4d": {"electrons_per_atom": 4.3, "centre_eV": -2.5, "lower_mark_eV": -6.1, "upper_mark_eV": -0.6}, "Ga 4s": {"electrons_per_atom": 1.0, "centre_eV": -7.6, "lower_mark_eV": -9.3, "upper_mark_eV": -3.6}, "Ga 4p": {"electrons_per_atom": 2.3, "centre_eV": -3.46, "lower_mark_eV": -7.3, "upper_mark_eV": -1.4}, "As 4s": {"electrons_per_atom": 1.4, "centre_eV": -12.44, "lower_mark_eV": -13.0, "upper_mark_eV": -9.9}, "As 4p": {"electrons_per_atom": 3.5, "centre_eV": -4.74, "lower_mark_eV": -6.2, "upper_mark_eV": -2.6}}, "states_at_the_fermi_level_per_eV_per_atom": 0.45, "mean_states_per_eV_per_atom_in_ranges_from_the_fermi_level": {"−1.5 to 0 eV": 0.57, "−0.3 to 0 eV": 0.37, "0 to 0.3 eV": 0.53, "0 to 1.5 eV": 0.65}, "shares_at_the_fermi_level_percent": {"Nb 4d": 86, "As 4p": 4, "Ga 4p": 3, "As 4s": 1, "the rest": 5}, "states_at_the_fermi_level_per_eV_per_atom_of_its_element": {"Nb 4d": 0.62, "Ga 4s": 0.015, "Ga 4p": 0.12, "As 4s": 0.011, "As 4p": 0.08}}, "structure": {"cell": {"a": 10.142, "c": 5.149}, "sites": [["Nb", "4b", 0, 0.5, 0.25], ["Nb", "16k", 0.0759, 0.2236, 0], ["Ga", "4a", 0, 0, 0.25], ["As", "8h", 0.166, 0.666, 0]], "relaxed_in": "r²SCAN", "starting_structure": "a guess, made by putting other elements into another crystal's structure, and relaxing or resizing it with learned potentials"}, "ground_state": {"method": "r²SCAN", "program": "our DFT code", "energy_above_hull_meV_per_atom": 0, "magnetic_order": "none"}, "notes_on_the_results": {"notes": ["Within 1.5 eV of the Fermi level the density of states, per eV and atom and averaged over about 0.1 eV, is highest (0.88) at the upper end of that range. Within 1.5 eV of the Fermi level it is lowest (0.35) at −0.20 eV."]}, "run_times": {"this_property": ["Our DFT code, r²SCAN single point with density of states (16 atoms, 8×8×8 k-mesh, 14×14×14 k-mesh for the density of states): 64 s on 16 vCPUs (AMD EPYC)."]}}